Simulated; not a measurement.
{"formula": "YMg4Ag", "space_group": "P-62m", "property": "Bader charges", "method": {"name": "r²SCAN, with Bader's analysis of the density", "program": "our DFT code", "known_error": "In our tests on over 100 crystals, our DFT code's and VASP's mean charges of an element differed by 0.01 e in the median, and by about 0.3 e at most, in perchlorates, where our DFT code's match a calculation with all the electrons."}, "notes": ["Sites are numbered by element in the order of the structure's list, and are given only where an element's atoms differ by 0.05 e or more.", "A Bader charge is not an oxidation state: in a salt it's usually smaller, and in an alloy it also counts how the atoms share the space.", "Our own script averages the atoms' charges, and gives any maximum of the density on a bond between two like atoms of a non-metal or metalloid to those atoms.", "Electrons between the atoms, as in an electride, count as an atom's unless the density has a maximum there."], "structure": {"cell": {"a": 10.151, "c": 4.598}, "sites": [["Y", "3f", 0.4021, 0, 0], ["Mg", "3f", 0.7359, 0, 0], ["Mg", "3g", 0.1708, 0, 0.5], ["Mg", "6k", 0.1786, 0.6991, 0.5], ["Ag", "1a", 0, 0, 0], ["Ag", "2c", "1/3", "2/3", 0]], "relaxed_in": "r²SCAN", "starting_structure": "a guess, made by putting other elements into another crystal's structure, and relaxing or resizing it with learned potentials"}, "values": {"mean_charges_e": {"Y": 1.33, "Mg": 0.53, "Ag": -3.3}, "charges_of_unlike_sites_e": {"Mg1": 0.74, "Mg2": 0.19, "Mg3": 0.59, "Ag1": -3.94, "Ag2": -2.97}, "mean_basin_volumes_Å3": {"Y": 21.2, "Mg": 16.9, "Ag": 46.6}, "electrons_outside_the_atoms_per_formula_unit": 0.15}, "ground_state": {"method": "r²SCAN", "program": "our DFT code", "energy_above_hull_meV_per_atom": 0, "magnetic_order": "none"}, "notes_on_the_results": {"notes": ["The density has maxima away from the nuclei, whose 0.15 electrons per formula unit belong to no atom."]}, "run_times": {"this_property": ["Our DFT code, r²SCAN single point with Bader charges (18 atoms, 275 k-points): 24 s on 16 vCPUs (AMD EPYC)."]}}